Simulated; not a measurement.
{"film": "amorphous Sn–Zn oxide (Sn:Zn = 1:1)", "defect": "an oxygen vacancy", "series": "Oxygen vacancies in amorphous Sn–Zn oxide (Sn:Zn = 1:1), from site to site", "method": "Plane-wave PAW DFT in our DFT code, at the one k-point (¼, ¼, ¼) and at the film's own fixed lattice. r²SCAN found the structures, with the middle of a smooth cutoff at 330 eV in the searches and then at 540 eV. HSE06, DD-PBE0 and HISS are single points at those structures, at 510 eV. DD-PBE0 has 1/ε∞ = 0.263 of exact exchange, by the film's calculated ε∞, and HISS is a double range-separated hybrid. An even number of electrons was relaxed without spin, and then tested for a lower magnetic state in r²SCAN, but in the hybrids only at saddles with a narrow gap. \"HSE06, relaxed\" is no single point, but has each structure converged again in HSE06. At each charge DFT relaxed starting structures about the site, and for a full shell that stayed there a learned potential proposed more. The lowest form at the site was taken, which needn't be the lowest in the cell. Where hops were searched, it then settled, step by step, into any lower minimum that it reaches with its electrons kept, either over less than 0.2 eV or, if that minimum is no hop away, by a way no higher than its lowest hop. Values are for the settled form unless they say otherwise. A vacancy lies at that O site of the perfect film which is left over when all O are matched to those by the least movement, so it can move while trapped electrons stay on some of the same metals. An ionised one often settles at another site, and its main level then includes that move. Annealing, which wasn't done, would let an ionised one find lower sites and the glass close up further about it, and so raise its levels. Where no other start held two electrons, some moved metals or an O by 1 to 3 Å to make room for them, and how fast such a form arises is unknown. A hop moves an O or H by over 1.5 Å to another site, or changes what an H is bonded to. It keeps any trapped electrons at every minimum and saddle on its way, and in r²SCAN has a barrier back of at least 0.15 eV. Its barrier is r²SCAN's highest saddle over the start, with no zero-point energy or correction for images. Where it has several, those within 0.1 eV of that one were tested too, and some lower ones, as where its prefactor is large. Its rate adds the waiting time over any of them that lengthens the wait by a quarter or more in some method. An untested one may still be the slowest. A rate is along that one way, and counts no time in any minimum but the start. A hop's end may fall further. A single hop may be undone, so these aren't the activation energies of diffusion. Climbing-image nudged elastic bands (NEBs) ran towards the likeliest neighbouring minima. A saddle was sought at each hump, and any that converged was relaxed down both sides, until saddles, or NEBs with no hump, joined the two ends, or a few rounds had run. The lowest hops found are given, with each sort of end in turn. Rates are from harmonic transition-state theory with quantum modes and no thermal expansion, times Skodje and Truhlar's tunnelling factor for a parabolic barrier. A prefactor is one saddle's rate divided by exp(−barrier/kT), so it includes the zero-point energy, which the barrier leaves out. Every method's rate has r²SCAN's prefactor, in which any other mode within 15 cm⁻¹ of zero counts as 15. The modes are the whole cell's, at the lower cutoff. Structures and charges are r²SCAN's. A metal counts as bonded to O and to H within 2.6 and 2.35 Å for Sn and 2.5 and 2.25 Å for Zn. A bond to O is broken or made if it passes that by 0.15 Å on both sides. Coordinates are in Å from the O, the vacant site, the H or the middle of two H.", "film's_making": "The film is modelled by 6 cubic and periodic cells of 155 atoms, with no surface and no hydrogen of their own. They're fully oxidised (Sn at +4, Zn at +2), so no cation dopes them, and they have no carriers. A learned potential cooled each from a melt, at 30 K/ps from 1,900 to 700 K, at no pressure. Its cations began mixed at random, and cells so small can't show whether they would separate. r²SCAN relaxed the cells to zero pressure, though a cube keeps a shear stress, mostly of 1 to 2 GPa, and aged them: it put a vacancy (neutral, and +2) or a proton at each O, or a hydride beside each metal atom, relaxed, undid that and relaxed again, and kept forms that were over 0.04 eV lower with no O–O or metal–metal bond. A wider search can still find lower ones. A sputtered or ALD film isn't made so, and its structure may differ.", "known_errors": "A random sample of defects was repeated, across some tens of amorphous oxides of In or Sn with various other cations. At the same structures, 55 r²SCAN barriers differed in VASP by 0.04 eV (root mean square; 5% of their mean). Against the RPA at the same structures, 227 barriers differed by 14% of their mean in r²SCAN, 8% in HSE06, 7% in DD-PBE0 and 18% in HISS (root mean squares). On average r²SCAN's were 7% lower, and HISS's 7% higher. The following tests are of the same methods in amorphous In–Ga–Zn oxides, and not in this film. At 34 sites r²SCAN's search was repeated with twice the effort and another seed. Of their 50 lowest barriers, 37 stayed within 0.05 eV. The rest moved by a median of 24%, and three several-fold, mostly as the defect began in another form. At the full cutoff and with opposite finite differences, 12 hops' r²SCAN prefactors moved by 0.08 of a decade (root mean square; 20%), but the harmonic approximation itself wasn't tested. Converged again in cells eight times as large, in r²SCAN at the lower cutoff, 61 barriers moved by 0.10 eV (root mean square; 12% of their mean), and most where the defect rearranges the film widely. Nine more had saddles whose filled level lay over r²SCAN's conduction edge or within 0.3 eV of it, and at least four of those ionised. Even with their electrons kept at the defect, the nine fell by 25% on average (17% in HSE06 at those structures), and two by over 75%. ", "lab_check": "Nothing that this method gives for defects in this film has been checked against measurements. Against six measured amorphous oxides with Sn or Mg, HSE06's gaps were on average 31% too narrow, and HISS's and DD-PBE0's 12 and 15% off (root mean squares). What follows is of the same method in oxides of In, Ga and Zn alone. We found no measured barrier or rate that is known to be this defect's, so these values are unchecked. Models of films' anneals and transistors' drift that were built on like calculations have missed their tests against measurements.", "cell": {"atoms": "Sn31 Zn31 O93", "side_Å": 12.39, "film's_density_g/cm³": 6.2}, "site": "cell 6, site 91 (Sn3), an O that was chosen at random, apart from its cell's others", "charges": [{"charge": "+2", "start": {"vacant_O_site_in_the_perfect_film,_which_isn't_the_chosen_one": {"its_metals_(and_how_many_O_each_has)": "Zn at 2.00 Å (4 O), Sn at 2.05 Å (6 O), Zn at 2.10 Å (5 O), Sn at 2.36 Å (5 O)", "Bader_charge_e": -1.3, "electron's_potential_energy_over_the_mean_at_O_eV": 0.26}}, "search": "21 relaxations at neighbouring places, 31 NEBs and 24 saddles", "hops": [{"hop": "the vacancy moves", "saddles_on_the_way": 2, "film's_change": {"furthest_move": "O by 2.37 Å", "move_over_0.5_Å": "7 O and 4 Zn", "bonds_broken": "3 Sn–O and 4 Zn–O", "bonds_made": "1 Sn–O and 4 Zn–O"}, "saddle": {"its_unstable_mode_moves_most": "O", "moving_O's_metals": "Sn at 2.04 Å (5 O), Sn at 2.13 Å (5 O), Sn at 2.55 Å (6 O)", "atoms_within_3.5_Å_of_the_moving_O_xyz": "O 0.00 0.00 0.00; Sn 1.72 0.67 -0.87; Sn -0.91 -1.41 -1.32; Zn -2.12 1.33 -0.21; Sn 0.51 -0.69 2.41; O -1.92 0.37 -2.02; O 1.96 -1.24 -1.62; O 1.29 2.53 -0.10; O -2.60 -1.41 -0.28; O -0.05 -3.00 -0.46; O 2.04 -1.76 1.40; O -1.11 -1.80 2.20; O 2.06 0.59 2.50; Zn 1.93 -2.83 -0.28", "imaginary_wavenumber_cm⁻¹": 66}, "end": {"metals_about_the_emptied_site": "Sn2Zn"}, "end_over_the_start_eV": {"r²SCAN": 0.73, "HSE06": 0.62, "DD-PBE0": 0.61, "HISS": 0.52, "HSE06, relaxed": 0.64}, "barrier_eV": {"r²SCAN": 1.04, "HSE06": 0.96, "DD-PBE0": 0.95, "HISS": 0.89, "HSE06, relaxed": 0.96}, "barrier's_range_across_methods": {"eV": 0.15, "percent_of_their_mean": 15}, "zero-point_change_eV": 0.05, "rates": {"100 °C": {"prefactor_THz": 0.16, "log10_of_the_rate_per_second": {"r²SCAN": -2.8, "HSE06": -1.8, "DD-PBE0": -1.7, "HISS": -0.8, "HSE06, relaxed": -1.8}, "range_in_decades": 2.0}, "250 °C": {"prefactor_THz": 0.19, "log10_of_the_rate_per_second": {"r²SCAN": 1.3, "HSE06": 2.0, "DD-PBE0": 2.1, "HISS": 2.7, "HSE06, relaxed": 2.0}, "range_in_decades": 1.4}, "400 °C": {"prefactor_THz": 0.21, "log10_of_the_rate_per_second": {"r²SCAN": 3.5, "HSE06": 4.1, "DD-PBE0": 4.2, "HISS": 4.7, "HSE06, relaxed": 4.1}, "range_in_decades": 1.1}}}, {"hop": "the vacancy moves", "saddles_on_the_way": 3, "film's_change": {"furthest_move": "O by 2.80 Å", "move_over_0.5_Å": "8 O, 5 Zn and 1 Sn", "bonds_broken": "3 Sn–O and 9 Zn–O", "bonds_made": "3 Sn–O and 9 Zn–O"}, "saddle": {"its_unstable_mode_moves_most": "O", "moving_O's_metals": "Zn at 1.96 Å (4 O), Sn at 2.05 Å (5 O), Zn at 2.15 Å (5 O)", "atoms_within_3.5_Å_of_the_moving_O_xyz": "O 0.00 0.00 0.00; Zn -1.22 -0.36 1.49; Sn 0.90 0.13 -1.84; Zn 1.31 -1.47 0.85; O 1.97 -1.39 -1.07; Sn -2.34 -0.67 -1.43; O -1.03 0.56 -2.58; O -0.98 -2.21 -1.54; O -1.14 2.48 0.96; Zn 0.14 2.90 -0.45; O -2.88 -0.49 0.52; O -0.61 -2.44 1.58; O 2.06 2.17 0.26; O 1.60 -0.40 2.63; O 1.31 2.13 -2.10; Sn 2.41 1.25 1.95; O -1.19 0.56 3.23", "imaginary_wavenumber_cm⁻¹": 99}, "end": {"metals_about_the_emptied_site": "Sn2Zn2"}, "end_over_the_start_eV": {"r²SCAN": 0.49, "HSE06": 0.41, "DD-PBE0": 0.4, "HISS": 0.32, "HSE06, relaxed": 0.43}, "barrier_eV": {"r²SCAN": 1.17, "HSE06": 1.18, "DD-PBE0": 1.18, "HISS": 1.23, "HSE06, relaxed": 1.19}, "barrier's_range_across_methods": {"eV": 0.06, "percent_of_their_mean": 5}, "zero-point_change_eV": -0.04, "rates": {"100 °C": {"prefactor_THz": 180.0, "log10_of_the_rate_per_second": {"r²SCAN": -1.6, "HSE06": -1.6, "DD-PBE0": -1.6, "HISS": -2.4, "HSE06, relaxed": -1.8}, "range_in_decades": 0.8}, "250 °C": {"prefactor_THz": 170.0, "log10_of_the_rate_per_second": {"r²SCAN": 2.9, "HSE06": 2.9, "DD-PBE0": 2.9, "HISS": 2.3, "HSE06, relaxed": 2.8}, "range_in_decades": 0.6}, "400 °C": {"prefactor_THz": 160.0, "log10_of_the_rate_per_second": {"r²SCAN": 5.4, "HSE06": 5.4, "DD-PBE0": 5.4, "HISS": 5.0, "HSE06, relaxed": 5.3}, "range_in_decades": 0.5}}}, {"hop": "the vacancy moves", "saddles_on_the_way": 2, "film's_change": {"furthest_move": "O by 2.34 Å", "move_over_0.5_Å": "4 O and 3 Zn", "bonds_broken": "1 Sn–O and 4 Zn–O", "bonds_made": "1 Sn–O and 3 Zn–O"}, "saddle": {"its_unstable_mode_moves_most": "O", "moving_O's_metals": "Zn at 1.78 Å (4 O), Sn at 1.91 Å (6 O)", "atoms_within_3.5_Å_of_the_moving_O_xyz": "O 0.00 0.00 0.00; Zn 0.15 0.85 1.55; Sn -1.00 -0.32 -1.59; O 0.29 -1.96 -1.72; O 0.26 1.04 -2.58; Zn 2.26 -1.33 1.07; O 0.59 -2.35 1.57; O 2.00 0.29 2.07; Sn 2.19 0.57 -2.02; O 2.84 -0.77 -0.74; O -2.18 1.51 -1.55; O 0.13 2.91 1.11; O -2.65 -1.55 -1.03; Sn 0.48 -3.31 -0.22", "imaginary_wavenumber_cm⁻¹": 121}, "end": {"metals_about_the_emptied_site": "Sn2Zn"}, "end_over_the_start_eV": {"r²SCAN": 1.19, "HSE06": 1.2, "DD-PBE0": 1.19, "HISS": 1.14, "HSE06, relaxed": 1.22}, "barrier_eV": {"r²SCAN": 1.59, "HSE06": 1.59, "DD-PBE0": 1.57, "HISS": 1.44, "HSE06, relaxed": 1.61}, "barrier's_range_across_methods": {"eV": 0.17, "percent_of_their_mean": 11}, "zero-point_change_eV": 0.06, "rates": {"100 °C": {"prefactor_THz": 0.065, "log10_of_the_rate_per_second": {"r²SCAN": -10.7, "HSE06": -10.6, "DD-PBE0": -10.4, "HISS": -8.7, "HSE06, relaxed": -10.9}, "range_in_decades": 2.2}, "250 °C": {"prefactor_THz": 0.088, "log10_of_the_rate_per_second": {"r²SCAN": -4.4, "HSE06": -4.4, "DD-PBE0": -4.2, "HISS": -2.9, "HSE06, relaxed": -4.5}, "range_in_decades": 1.6}, "400 °C": {"prefactor_THz": 0.1, "log10_of_the_rate_per_second": {"r²SCAN": -0.9, "HSE06": -0.9, "DD-PBE0": -0.8, "HISS": 0.2, "HSE06, relaxed": -1.0}, "range_in_decades": 1.2}}}]}, {"charge": "0", "start": {"vacant_O_site_in_the_perfect_film": {"its_metals_(and_how_many_O_each_has)": "Sn at 2.04 Å (6 O), Sn at 2.07 Å (6 O), Sn at 2.23 Å (6 O)", "Bader_charge_e": -1.29, "electron's_potential_energy_over_the_mean_at_O_eV": -0.25}, "trapped_electrons": {"of_the_highest_filled_level": "Sn with 4 O has 17% (and gains 0.64 e), Sn with 5 O has 13% (and gains 0.46 e)", "closest_of_those_metals": "Sn–Sn at 3.02 Å, against 3.40 in the perfect film"}}, "search": "14 relaxations at neighbouring places, 18 NEBs and 20 saddles", "ionising": "It can give electrons to the conduction band. In r²SCAN the lowest such way found has its top 0.18 eV over the start. That is only an upper bound, and has no rate, since the band lies well over its true edge at this k-point. That way is lower than any hop that was found at this charge, so in r²SCAN it would probably ionise first.", "hops": [{"hop": "the vacancy moves", "saddles_on_the_way": 2, "film's_change": {"furthest_move": "O by 3.23 Å", "move_over_0.5_Å": "6 O and 4 Zn", "bonds_broken": "5 Sn–O and 5 Zn–O", "bonds_made": "5 Sn–O and 4 Zn–O"}, "saddle": {"its_unstable_mode_moves_most": "O", "moving_O's_metals": "Sn at 2.01 Å (6 O), Sn at 2.02 Å (5 O), Sn at 2.19 Å (6 O)", "atoms_within_3.5_Å_of_the_moving_O_xyz": "O 0.00 0.00 0.00; Sn 1.97 -0.27 -0.34; Sn -1.36 -0.19 1.48; Sn -1.18 0.28 -1.82; O -2.42 -0.45 -0.28; O 1.17 -0.49 -2.18; O -0.26 1.30 2.29; O 1.28 -2.53 -0.03; O 2.63 1.21 0.94; Sn -0.52 3.08 -0.84; O -0.16 1.71 -2.86; O -1.39 -1.49 -2.74", "imaginary_wavenumber_cm⁻¹": 118}, "end": {"trapped_electrons": {"of_the_highest_filled_level": "Sn with 4 O has 21% (and gains 0.79 e), Sn with 5 O has 9% (and gains 0.31 e)", "closest_of_those_metals": "Sn–Sn at 2.92 Å, against 3.23 in the perfect film"}, "metals_about_the_emptied_site": "Sn4"}, "end_over_the_start_eV": {"r²SCAN": 0.2, "HSE06": 0.0, "DD-PBE0": -0.02, "HISS": -0.25, "HSE06, relaxed": 0.01}, "barrier_eV": {"r²SCAN": 1.29, "HSE06": 1.31, "DD-PBE0": 1.34, "HISS": 1.35, "HSE06, relaxed": 1.37}, "barrier's_range_across_methods": {"eV": 0.08, "percent_of_their_mean": 6}, "zero-point_change_eV": 0.04, "rates": {"100 °C": {"prefactor_THz": 2.2, "log10_of_the_rate_per_second": {"DD-PBE0": -5.7, "HISS": -5.9}, "range_in_decades": 0.2}, "250 °C": {"prefactor_THz": 2.9, "log10_of_the_rate_per_second": {"DD-PBE0": -0.4, "HISS": -0.6}, "range_in_decades": 0.2}, "400 °C": {"prefactor_THz": 3.2, "log10_of_the_rate_per_second": {"DD-PBE0": 2.5, "HISS": 2.4}, "range_in_decades": 0.1}}, "notes": ["At the saddle, in r²SCAN, HSE06 and relaxed HSE06, the highest filled level lies over the conduction edge or within 0.3 eV of it, so in a larger cell the band may take its electrons."]}], "notes": ["The search went on past any minimum in which its electrons stayed on the same two metals, or in the same lone pair of a Sn, Sb or Ge, and counted that as its own site."]}], "note_on_the_runs": "A run of rough relaxations has up to four, with the time of all and the steps of the longest.", "run_times": ["rough r²SCAN relaxations of a search, in our DFT code, 11 runs (154 atoms): 71 to 1,038 s each on 4 vCPUs (AMD EPYC, Intel Xeon).", "rough r²SCAN bands, with their saddles and descents, in our DFT code, 49 runs (154 atoms): 135 to 6,543 s each on 4 vCPUs (AMD EPYC, Intel Xeon).", "r²SCAN saddle search and single point, in our DFT code, 5 runs (154 atoms): 178 to 772 s each on 8 vCPUs (AMD EPYC, Intel Xeon).", "single points in HSE06, DD-PBE0, HISS, with the search for lower states, in our DFT code, 8 runs (154 atoms): 38 to 110 s each on one H100.", "HSE06 saddle search and single point, in our DFT code, 4 runs (154 atoms): 27 to 33 s each on one H100.", "r²SCAN relaxation and single point, in our DFT code, 4 runs (154 atoms): 145 to 259 s each on 8 vCPUs (AMD EPYC).", "HSE06 relaxation and single point, in our DFT code, 4 runs (154 atoms): 20 to 27 s each on one H100.", "the whole cell's rough r²SCAN force constants, by finite differences, in our DFT code, 6 runs (154 atoms): 139 to 157 s each on one H100."]}